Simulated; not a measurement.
{"series": "Adsorption of ethyl compounds, EtX, on amorphous Si₂N₂O with 1.7 NH₂, 3.4 OH and 3.4 NH per nm²", "what_changes": "the head group X", "about": "These values are gathered from the members' own records, and the series may have further members that aren't given here. A pair of members is compared in the methods that have both. The methods disagree on it if two put it in opposite orders, each by more than any stated margin, and it's otherwise too close to tell if one is within that margin. Signs are counted likewise. A percentage is null where the mean size is within the margin. Agreement between methods doesn't show that they're right.", "quantities": [{"quantity": "adsorption energy, in eV", "methods_and_checks": ["Plane-wave PAW DFT, with one adsorbate in a periodic slab's cell. A learned potential proposed the poses, r²SCAN+rVV10 relaxed the best, and the other functionals took its lowest structure, which they relaxed again on metals and left as it was elsewhere, so another form may be lower in them. Each value is for the lowest structure found in which the adsorbate stays whole, counted from the clean slab and the free adsorbate, and is negative for binding. A member that reacted in every start, or in effect in its lowest structure, is missing. Reactions weren't searched for and no barrier was calculated, so a member with no remark on a lower product may be only metastable too. Members can also differ in their cell, as each one's coverage shows, and unlike surfaces in their slab's thickness and in how fully they're ended."], "members": [{"member": "EtOH", "note": "0.8 per nm²; hydrogen-bonded; counted from a metastable form of the clean slab; its class is unchecked against measurements", "r²SCAN+rVV10": -0.95, "rev-vdW-DF2": -0.91, "RPBE-D3": -0.84, "HSE06-D3": -0.93, "ωB97M-V": -0.9}, {"member": "EtSH", "note": "0.8 per nm²; hydrogen-bonded; counted from a metastable form of the clean slab; its class is unchecked against measurements", "r²SCAN+rVV10": -0.55, "rev-vdW-DF2": -0.51, "RPBE-D3": -0.57, "HSE06-D3": -0.63, "ωB97M-V": -0.55}, {"member": "EtCOOH", "note": "0.8 per nm²; hydrogen-bonded; counted from a metastable form of the clean slab; its class is unchecked against measurements", "r²SCAN+rVV10": -0.99, "rev-vdW-DF2": -0.9, "RPBE-D3": -0.87, "HSE06-D3": -0.98, "ωB97M-V": -0.95}, {"member": "EtI", "note": "0.8 per nm²; hydrogen-bonded; counted from a metastable form of the clean slab; its class is unchecked against measurements", "r²SCAN+rVV10": -0.53, "rev-vdW-DF2": -0.49, "RPBE-D3": -0.55, "HSE06-D3": -0.65, "ωB97M-V": -0.56}], "agreement": {"margin": 0.05, "all methods": {"on_each_member's_sign": {"agree": 4, "disagree": 0}, "on_each_pair's_order": {"agree": 4, "disagree": 0, "too_close_to_tell": 2}}, "rev-vdW-DF2 against r²SCAN+rVV10": {"on_each_member's_sign": {"agree": 4, "disagree": 0}, "on_each_pair's_order": {"agree": 4, "disagree": 0, "too_close_to_tell": 2}, "mean_difference": 0.0525, "mean_absolute_difference_as_percent_of_the_mean_size": 7.0, "mean_absolute_difference_in_changes_between_members_as_percent_of_their_mean_size": 8.4}, "RPBE-D3 against r²SCAN+rVV10": {"on_each_member's_sign": {"agree": 4, "disagree": 0}, "on_each_pair's_order": {"agree": 4, "disagree": 0, "too_close_to_tell": 2}, "mean_difference": 0.0475, "mean_absolute_difference_as_percent_of_the_mean_size": 8.9, "mean_absolute_difference_in_changes_between_members_as_percent_of_their_mean_size": 30.9}, "HSE06-D3 against r²SCAN+rVV10": {"on_each_member's_sign": {"agree": 4, "disagree": 0}, "on_each_pair's_order": {"agree": 4, "disagree": 0, "too_close_to_tell": 2}, "mean_difference": -0.0425, "mean_absolute_difference_as_percent_of_the_mean_size": 7.6, "mean_absolute_difference_in_changes_between_members_as_percent_of_their_mean_size": 28.7}, "ωB97M-V against r²SCAN+rVV10": {"on_each_member's_sign": {"agree": 4, "disagree": 0}, "on_each_pair's_order": {"agree": 4, "disagree": 0, "too_close_to_tell": 2}, "mean_difference": 0.015, "mean_absolute_difference_as_percent_of_the_mean_size": 4.0, "mean_absolute_difference_in_changes_between_members_as_percent_of_their_mean_size": 15.7}}}]}